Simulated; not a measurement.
{"property": "nucleation of a metal on a surface: a small cluster, flat against heaped", "metal": "Bi", "atoms": 6, "substrate": "Ag(111)", "series": ["Bi clusters on Ag(111), by the number of atoms", "Clusters of 6 atoms on Ag(111), by the metal", "Clusters of 6 Bi atoms, by the substrate"], "slab": "The slab was cut from the bulk crystal, and its lowest 32 atoms are held. Its cell has 64 atoms.", "method": "Plane-wave PAW DFT, with a dipole correction, a 3×3 k-mesh and 0.15 eV of Gaussian smearing, from which the energies are extrapolated to none. r²SCAN+rVV10 (cutoff 450 eV) chose the structures. RPBE (420 eV) and PBEsol (420 eV) relaxed those again wherever they give a value, with no wider search. Each of these has its own lattice constant. In the DFT code each final energy had a search for lower electronic states with collinear spins, which doesn't try every magnetic order. There is no spin–orbit, zero-point or thermal term, and no vibrations were calculated. The free atom is in each method's lowest state, which needn't be the real atom's.", "search": "The learned potentials PET-MAD-S v1.6.0 and PET-OMat-S v1.0.0 (with D3) relaxed 200 random, grown and altered starts, and any that split or came within 4.3 Å of its periodic image was dropped. r²SCAN+rVV10 at 450 eV on a 2×2 k-mesh shifted off Γ began to relax 10 of their low structures, and went on with 5, of which 3 had the full settings. A potential also chose some of the relaxations' steps, but every structure here ends on DFT's own forces (at most 0.06 eV/Å, or 0.08 in the other relaxed methods).", "definitions": "A cluster is heaped if an atom sits on top of others, or stands over 1.2 Å above one and clearly further from the slab, so an upright one counts. Any other is called flat, and can be tilted, puckered or even three-dimensional. Either may be a saddle. One under which a bond of the slab has parted counts apart, as reacted. Reactions, alloying and defects weren't searched for. But for their difference, the energies are of the lower of flat and heaped, and a positive binding is a gain.", "known_errors": "This method missed our own marks against measurements. In r²SCAN+rVV10, dimers' binding on metals had a median error of 47% (0.09 eV; always guessing the measured median gives 34%), too strong in 6 of 14, with the right sign in 10 of 11 changes over 0.1 eV. Lone atoms' binding, nearly all on metals, had a median error of 26% (0.53 eV; always guessing the measured median gives 15%), too strong in 21 of 26, with the right sign in 48 of 62 changes over 0.1 eV. Whether the flat cluster of six is the lower gave the observed wetting in 50 of 59 pairs, and wrongly said 'wets' in 9 and 'does not wet' in 0, while guessing that metals alone are wetted gets 50. No nitride, silica or passivated face was among these. A search of twice the effort from another seed, on 25 random pairs of this sort, ended over 0.1 eV lower for 8 of 129 structures and as much higher for 1 (by at most 1.2 eV, or 11% of that one's binding against free atoms). It found 6 forms that the first hadn't, and missed 3. With a denser mesh (and a metal one layer thicker) or a wider sheet, the binding per atom of 12 clusters of four against free atoms moved by at most 0.09 eV (2%). Heaped less flat moved by at most 0.11 eV (10% of its mean size), but for one case whose new search missed the lowest heap, by 2.0 eV.", "doubts": ["Some of these results are doubtful; see the notes after them."], "energies_eV": {"heaped less flat, for the whole cluster (positive if flat is lower)": {"r²SCAN+rVV10": 2.16, "RPBE": 1.16, "PBEsol": 2.0}, "binding per atom, against lone adatoms": {"r²SCAN+rVV10": 0.46, "RPBE": 0.41, "PBEsol": 0.45}, "binding of the last atom, against a lone adatom": {"r²SCAN+rVV10": 0.51, "RPBE": 0.4, "PBEsol": 0.53}, "binding per atom, against free atoms": {"r²SCAN+rVV10": 2.89, "RPBE": 2.27, "PBEsol": 3.25}, "binding against two clusters, of 4 and 2 atoms": {"r²SCAN+rVV10": 0.49, "RPBE": 0.29, "PBEsol": 0.46}, "binding against two clusters, of 3 and 3 atoms": {"r²SCAN+rVV10": 0.15, "RPBE": -0.15, "PBEsol": 0.05}}, "agreement_on_the_sign": {"heaped less flat, for the whole cluster (positive if flat is lower)": "all 3 methods agree", "binding per atom, against lone adatoms": "all 3 methods agree"}, "structures_in_r²SCAN+rVV10": {"surface_cell_ang": [[11.53, 0.0], [5.77, 9.99]], "flat": {"shape": "planar", "raised_atoms": 0, "distances_between_neighbours_ang": [3.02, 3.02, 3.11, 3.31, 3.32, 3.33, 3.33], "each_atom's_nearest_in_the_slab_ang": ["Ag 2.86, Ag 2.95, Ag 3.17", "Ag 2.86, Ag 2.94, Ag 3.18", "Ag 2.86, Ag 2.94, Ag 3.18", "Ag 2.86, Ag 2.95, Ag 3.18", "Ag 2.97, Ag 2.98, Ag 2.99", "Ag 2.95, Ag 2.98, Ag 2.98"], "heights_over_the_clean_slab's_highest_atom_but_H_ang": [2.45, 2.44, 2.44, 2.45, 2.49, 2.48], "largest_move_of_a_slab_atom_but_H_ang": 0.15, "bader_charge_e": 0.45, "atoms'_Hirshfeld_moments_muB": [0.0, 0.0, 0.0, 0.0, 0.0, 0.0], "moment_of_the_cell_muB": 0.0, "work_function_eV": 4.12, "binding_within_the_cluster_lifted_off_and_frozen_eV": 8.65, "binding_of_that_frozen_cluster_to_the_slab_eV": 8.7, "distance_to_its_periodic_image_ang": 4.9, "atoms_from_its_middle_ang": ["Bi 0.35 -3.63 -0.01", "Bi 2.97 -2.13 -0.02", "Bi -0.36 3.64 -0.02", "Bi -2.97 2.11 -0.01", "Bi -1.34 -0.78 0.03", "Bi 1.35 0.78 0.03"], "nearest_slab_atoms_ang": ["Ag -4.37 2.50 -2.47", "Ag -0.02 -5.04 -2.47", "Ag 0.04 5.05 -2.47", "Ag 4.39 -2.50 -2.47", "Ag 1.46 -2.52 -2.51", "Ag -1.45 2.52 -2.51", "Ag 0.01 0.00 -2.49", "Ag 1.46 2.53 -2.39", "Ag 2.92 0.00 -2.39", "Ag -2.90 0.01 -2.39", "Ag -1.44 -2.52 -2.39"]}, "heaped": {"shape": "three-dimensional", "raised_atoms": 2, "distances_between_neighbours_ang": [2.94, 3.13, 3.14, 3.14, 3.14, 3.14, 3.14, 3.26, 3.26], "each_atom's_nearest_in_the_slab_ang": ["Ag 5.18", "Ag 2.97, Ag 2.99, Ag 3.11", "Ag 2.98, Ag 2.99, Ag 3.11", "Ag 2.99, Ag 2.99, Ag 3.11", "Ag 2.98, Ag 2.99, Ag 3.11", "Ag 5.17"], "heights_over_the_clean_slab's_highest_atom_but_H_ang": [5.18, 2.5, 2.5, 2.5, 2.5, 5.18], "largest_move_of_a_slab_atom_but_H_ang": 0.07, "bader_charge_e": 0.35, "atoms'_Hirshfeld_moments_muB": [0.0, 0.0, 0.0, 0.0, 0.0, 0.0], "moment_of_the_cell_muB": 0.0, "work_function_eV": 4.03, "binding_within_the_cluster_lifted_off_and_frozen_eV": 11.07, "binding_of_that_frozen_cluster_to_the_slab_eV": 4.13, "distance_to_its_periodic_image_ang": 7.2, "atoms_from_its_middle_ang": ["Bi 0.74 -1.27 1.79", "Bi 0.63 2.17 -0.90", "Bi 2.20 -0.55 -0.89", "Bi -0.63 -2.17 -0.89", "Bi -2.19 0.54 -0.89", "Bi -0.74 1.28 1.78"], "nearest_slab_atoms_ang": ["Ag -0.72 1.27 -3.39", "Ag 0.74 -1.27 -3.39", "Ag -3.64 1.27 -3.40", "Ag -0.72 -3.79 -3.40", "Ag 0.74 3.80 -3.40", "Ag 3.66 -1.27 -3.40", "Ag 2.22 1.28 -3.41", "Ag -2.20 -1.28 -3.42"]}}, "lone_adatom": {"binding_against_the_free_atom_eV": {"r²SCAN+rVV10": 2.43, "RPBE": 1.87, "PBEsol": 2.8}, "in_r²SCAN+rVV10": {"each_atom's_nearest_in_the_slab_ang": ["Ag 2.78, Ag 2.78, Ag 2.78"], "heights_over_the_clean_slab's_highest_atom_but_H_ang": [2.15], "largest_move_of_a_slab_atom_but_H_ang": 0.1, "bader_charge_e": 0.1, "atoms'_Hirshfeld_moments_muB": [0.0], "moment_of_the_cell_muB": 0.0, "work_function_eV": 4.49}}, "free_atom's_unpaired_electrons": {"r²SCAN+rVV10": 3.0, "RPBE": 3.0, "PBEsol": 3.0}, "clean_slab_in_r²SCAN+rVV10": {"work_function_eV": 4.53}, "other_runs": "Those of the lone adatom, the clean slab and the other references are in this pair's record of two atoms, and each smaller cluster's in its own.", "notes_on_the_results": {"doubts": ["With 6 Bi a learned potential gave a lower structure that came too near its periodic image, such as an endless chain, so a larger cell may hold a lower and longer shape."]}, "run_times": ["search for a cluster's structures on the learned potential PET-MAD-S v1.6.0 (70 atoms): 532 s on 8 vCPUs (AMD EPYC).", "search for a cluster's structures on the learned potential PET-OMat-S v1.0.0 (70 atoms): 275 s on 8 vCPUs (Intel Xeon).", "r²SCAN+rVV10 points of a first look at a cluster (first steps chosen on PET-MAD-S v1.6.0, corrected to them), in the DFT code, 6 runs (70 atoms): 18 to 29 s each on one H100.", "r²SCAN+rVV10 points of a first look at a cluster (first steps chosen on PET-OMat-S v1.0.0, corrected to them), in the DFT code, 4 runs (70 atoms): 16 to 17 s each on one H100.", "r²SCAN+rVV10 points that relax a cluster (first steps chosen on PET-MAD-S v1.6.0, corrected to them), in the DFT code, 2 runs (70 atoms): 22 to 25 s each on one H100.", "r²SCAN+rVV10 points that relax a cluster, with the search for lower states (first steps chosen on PET-MAD-S v1.6.0, corrected to them), in the DFT code, 2 runs (70 atoms): 37 to 39 s each on one H100.", "r²SCAN+rVV10 points that relax a cluster, with the search for lower states (first steps chosen on PET-OMat-S v1.0.0, corrected to them), in the DFT code (70 atoms): 38 s on one H100.", "RPBE points that relax a cluster, with the search for lower states (first steps chosen on PET-MAD-S v1.6.0, corrected to them), in the DFT code (70 atoms): 42 s on one H100.", "PBEsol points that relax a cluster, with the search for lower states (first steps chosen on PET-MAD-S v1.6.0, corrected to them), in the DFT code (70 atoms): 31 s on one H100.", "r²SCAN+rVV10 single points of a cluster lifted off its slab, with the search for lower states, in the DFT code, 2 runs (6 atoms): 10 to 12 s each on one H100.", "RPBE points that relax a cluster, with the search for lower states (first steps chosen on PET-OMat-S v1.0.0, corrected to them), in the DFT code (70 atoms): 26 s on one H100.", "PBEsol points that relax a cluster, with the search for lower states (first steps chosen on PET-OMat-S v1.0.0, corrected to them), in the DFT code (70 atoms): 24 s on one H100."]}